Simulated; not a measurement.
{"material": "Fmmm Rb₂P₃(111) on R3m GeTe(11-20)", "family": "junctions of semiconductors and insulators", "design": {"substrate": "GeTe", "film": "Rb2P3", "fit": 1}, "method": "One abrupt interface between two stoichiometric slabs in vacuum, at 0 K, with the film strained to the substrate. Indices are on the axes of each space group's standard setting. Each crystal was relaxed beforehand in r²SCAN+rVV10 in VASP. The learned potential PET-MAD ranked its faces and endings, and with D3 chose the arrangement, and but for magnetic metals and some other magnets set the film's thinning and inner displacements and each slab's far face, which DFT holds as they are. r²SCAN+rVV10 in our DFT code (PAW, 480 eV, dipole correction) relaxed up to 6 Å on each side of the interface, and the same atoms of each slab alone, for up to three pairs of endings. The values are those of the pair with the highest work of separation less the cost of its two cuts, which is the potential's less what the bare slabs gain in DFT. Band edges are those of the unstrained bulk crystals in HSE06, plus any spin–orbit shift, lined up by the atoms' potentials in each slab's middle, and followed to the interface along any field there. The spin–orbit shifts of GeTe are HSE06's own, on that build. They're how far the whole zone's edges move, against the mean potential, when the coupling is turned on. The spin–orbit shifts of Rb₂P₃ are from r²SCAN in VASP.", "check_against_measurements": {"summary": "The valence offsets were compared with published measurements on 103 pairs, whatever face was measured, and the conduction offsets on 40, many of them derived from measured gaps. They were 0.91 and 0.93 eV off (root mean square). Half of the valence offsets were within 0.38 eV, but 19 missed by over 1 eV, and the worst by 3.9 eV. Sorted afterwards, those with a face that is said to be made neutral by a partly filled plane, or with a warning of a field, did no better than predicting no change, and those with a gap of over 6 eV were about 1.2 eV off. The work and the dipole are unchecked. About a fifth of the library was added after this comparison: most of its magnets, ordered alloys and semimetals, every crystal of over 24 atoms, and those with Pr, Nd or a noble gas.", "properties": {"valence offset": {"bar": "missed, with a mean error in a change of 0.92 eV, against a bar of 0.35 and 1.76 for predicting no change", "least_change_taken_as_resolved": "0.95 eV"}, "conduction offset": {"bar": "missed, with a mean error in a change of 0.70 eV, against a bar of 0.35 and 1.42 for predicting no change", "least_change_taken_as_resolved": "0.95 eV"}}}, "known_limit": "Our DFT code often warns that a k-mesh, which is shifted off Γ, lacks the crystal's symmetry. For 107 bulk crystals with that warning, the HSE06 gaps were within 0.1 eV of VASP's. Its effect on the slabs is untested.", "warnings": ["Nothing tests how far the two crystals would react in time, or whether this interface could be grown. Other faces, endings or oxygen contents can give very different values."], "caution": "Some of these results are doubtful; see the notes after them.", "substrate": {"formula": "GeTe", "space_group": "R3m", "lattice_lengths_A": [4.177, 4.177, 10.751], "face": "(11-20)", "cells_in_the_ending": 1, "outer_planes_before_relaxing": "GeTe, GeTe at 2.1 Å", "on_the_relaxed_bare_face": "each element's outermost atom lies at a depth of 0.0 Å for Te and 0.2 Å for Ge", "hse06_gap_eV": 0.6, "r2scan_rvv10_gap_without_spin_orbit_coupling_eV": 0.55, "spin_orbit_coupling_included": true, "bare_ionisation_energy_eV": 4.68, "bare_electron_affinity_eV": 4.08}, "film": {"formula": "Rb2P3", "space_group": "Fmmm", "lattice_lengths_A": [8.96, 9.588, 14.57], "face": "(111)", "cells_in_the_ending": 1, "outer_planes_before_relaxing": "Rb₂P, P₂ at 0.8 Å, P₂ at 2.5 Å", "on_the_relaxed_bare_face": "each element's outermost atom lies at a depth of 0.0 Å for P and 0.1 Å for Rb", "note": "The lattice lengths are the unstrained crystal's, and the bare levels the strained film's.", "hse06_gap_eV": 1.36, "r2scan_rvv10_gap_without_spin_orbit_coupling_eV": 0.94, "spin_orbit_coupling_included": true, "bare_ionisation_energy_eV": 2.75, "bare_electron_affinity_eV": 1.39}, "fit": "2 cells of Rb₂P₃(111) on 4 of GeTe(11-20), with [01-1] along [1-10-1], in 103.7 Å² and 168 atoms; the film is strained by +0.9% and −2.0% in the plane and +0.6% along its normal", "values": {"valence_offset_eV": -0.16, "conduction_offset_eV": 0.6, "work_of_separation_J_per_m2": 0.46, "shortest_distance_across_A": 2.57, "interface_dipole_eV": -2.09, "alignment": "straddling (type I), with the lower conduction edge in GeTe and the higher valence edge in GeTe"}, "standard_errors": {}, "definitions": {"valence_offset_eV": "The film's valence edge less the substrate's.", "conduction_offset_eV": "The film's conduction edge less the substrate's.", "work_of_separation_J_per_m2": "The energy to part the interface into two relaxed slabs, with the film still strained.", "shortest_distance_across_A": "The shortest distance between an atom of the substrate and one of the film.", "interface_dipole_eV": "How far joining raises the film's levels against the substrate's, from where a common vacuum level puts them."}, "search": ["the learned potential PET-MAD, with D3's dispersion, relaxed 32 placings, and has a work of separation of 0.51 J/m² for this one", "GeTe ends, before relaxing and in one cell of its face, in GeTe, GeTe at 2.1 Å", "Rb₂P₃ ends, before relaxing and in one cell of its face, in Rb₂P, P₂ at 0.8 Å, P₂ at 2.5 Å"], "other_endings": [], "bonding": "shortest distance across 2.57 Å (P–Ge, the film's atom first); contacts within 1.17 times their covalent radii and 0.7 Å of both atoms' shortest: P–Ge 1.0 per nm² at 2.57 Å, Rb–Te 4.8 per nm² at 3.41–3.93 Å, Rb–Ge 2.9 per nm² at 3.62–3.92 Å", "structure": {"cell_A": [[-8.639, 0.0, 0.0], [3.758, -12.004, 0.0], [0.0, 0.0, 60.48]], "symbols": "Ge Te Ge Te Ge Te Ge Te Ge Te Ge Te Ge Te Ge Te Ge Te Ge Te Ge Te Ge Te Ge Te Ge Te Ge Te Ge Te Ge Te Ge Te Ge Te Ge Te Ge Te Ge Te Ge Te Ge Te Ge Te Ge Te Ge Te Ge Te Ge Te Ge Te Ge Te Ge Te Ge Te Ge Te Ge Te Ge Te Ge Te Ge Te Ge Te Ge Te Ge Te Ge Te Ge Te Ge Te Rb P Rb P P P P Rb P Rb Rb P Rb P P P P Rb P Rb Rb P Rb P P P P Rb P Rb Rb P Rb P P P P Rb P Rb Rb P Rb P P P P Rb P Rb Rb P Rb P P P P Rb P Rb Rb P Rb P P P P Rb P Rb Rb P Rb P P P P Rb P Rb", "substrate_atoms": 88, "positions_from_the_learned_potential_A": [[3.46, -11.94, 7.92], [-0.5, -3.24, 7.65], [-2.52, -3.07, 9.53], [-2.52, -0.22, 9.73], [3.67, -11.93, 12.0], [-0.46, -3.21, 11.92], [-2.32, -3.01, 13.98], [-2.47, -0.21, 13.98], [-0.02, -0.01, 16.07], [-0.45, -3.21, 16.07], [-2.32, -3.01, 18.16], [-2.47, -0.21, 18.16], [-0.02, -0.01, 20.25], [-0.45, -3.21, 20.25], [-2.32, -3.01, 22.34], [-2.47, -0.21, 22.34], [3.65, -11.95, 24.33], [-0.48, -3.22, 24.42], [-2.51, -3.11, 26.63], [-2.45, -0.26, 26.63], [3.53, -11.94, 28.39], [-0.57, -3.26, 28.59], [-4.9, -5.93, 7.92], [-5.1, -9.24, 7.65], [1.52, -9.07, 9.53], [1.52, -6.22, 9.73], [-4.69, -5.92, 12.0], [-5.06, -9.21, 11.92], [1.72, -9.02, 13.98], [1.57, -6.21, 13.98], [-4.62, -6.01, 16.07], [-5.05, -9.21, 16.07], [1.72, -9.02, 18.16], [1.57, -6.21, 18.16], [-4.62, -6.01, 20.25], [-5.05, -9.21, 20.25], [1.72, -9.02, 22.34], [1.57, -6.21, 22.34], [-4.65, -5.98, 24.42], [-5.03, -9.22, 24.39], [1.6, -9.08, 26.66], [1.54, -6.24, 26.79], [-4.84, -5.99, 28.4], [-5.02, -9.24, 28.57], [-0.86, -11.94, 7.92], [-4.82, -3.24, 7.65], [-6.84, -3.07, 9.53], [-6.84, -0.22, 9.73], [-0.65, -11.93, 12.0], [-4.78, -3.21, 11.92], [-6.64, -3.01, 13.98], [-6.79, -0.21, 13.98], [-4.34, -0.01, 16.07], [-4.77, -3.21, 16.07], [-6.64, -3.01, 18.16], [-6.79, -0.21, 18.16], [-4.34, -0.01, 20.25], [-4.77, -3.21, 20.25], [-6.64, -3.01, 22.34], [-6.79, -0.21, 22.34], [-0.63, -11.96, 24.33], [-4.81, -3.22, 24.44], [-6.86, -3.1, 26.65], [-6.83, -0.25, 26.59], [-0.87, -11.95, 28.49], [-4.86, -3.25, 28.55], [-0.58, -5.93, 7.92], [-0.78, -9.24, 7.65], [-2.8, -9.07, 9.53], [-2.8, -6.22, 9.73], [-0.37, -5.92, 12.0], [-0.74, -9.21, 11.92], [-2.6, -9.02, 13.98], [-2.75, -6.21, 13.98], [-0.3, -6.01, 16.07], [-0.73, -9.21, 16.07], [-2.6, -9.02, 18.16], [-2.75, -6.21, 18.16], [-0.3, -6.01, 20.25], [-0.73, -9.21, 20.25], [-2.6, -9.02, 22.34], [-2.75, -6.21, 22.34], [-0.38, -5.95, 24.32], [-0.72, -9.22, 24.4], [-2.75, -9.05, 26.58], [-2.81, -6.23, 26.58], [-0.35, -5.9, 28.89], [-0.7, -9.27, 28.46], [0.64, -6.94, 52.83], [-1.66, -9.48, 52.81], [-5.05, -10.27, 52.51], [-0.15, -1.74, 51.97], [0.18, -10.2, 51.98], [-7.86, -0.73, 50.31], [1.08, -9.24, 50.27], [-5.08, -6.77, 49.59], [0.17, -7.47, 49.45], [0.29, -3.99, 49.4], [-8.09, -0.31, 46.81], [-4.21, -8.83, 46.8], [1.01, -9.5, 46.63], [-5.16, -7.07, 46.03], [0.04, -3.57, 45.91], [-1.85, -0.07, 44.33], [-1.51, -8.57, 44.22], [0.95, -6.13, 43.61], [-0.03, -0.8, 43.45], [-4.78, -9.33, 43.43], [1.67, -11.65, 40.81], [1.8, -8.16, 40.79], [-1.62, -8.83, 40.62], [0.85, -6.4, 40.02], [-5.03, -8.9, 39.9], [-6.93, -5.41, 38.32], [-4.14, -7.9, 38.22], [-4.13, -11.46, 37.61], [-2.66, -0.13, 37.45], [1.23, -8.66, 37.42], [1.53, -4.97, 34.76], [-0.82, -7.43, 34.78], [-4.3, -8.14, 34.57], [-4.19, -11.73, 34.06], [0.91, -8.22, 33.81], [-3.32, -10.77, 32.35], [1.86, -7.18, 32.18], [1.93, -10.59, 31.4], [0.85, -5.52, 31.25], [-1.69, -7.93, 31.44], [-5.56, -0.94, 52.83], [0.78, -3.48, 52.81], [-2.61, -4.27, 52.51], [-2.59, -7.74, 51.97], [-6.02, -4.2, 51.98], [-1.66, -6.73, 50.31], [-5.11, -3.24, 50.27], [-2.64, -0.77, 49.59], [-6.03, -1.47, 49.45], [-2.15, -9.99, 49.4], [-1.89, -6.32, 46.81], [-1.77, -2.83, 46.8], [-5.19, -3.5, 46.63], [-2.72, -1.07, 46.03], [-2.4, -9.58, 45.91], [-4.3, -6.08, 44.33], [-7.71, -2.57, 44.22], [-5.25, -0.13, 43.61], [-2.47, -6.8, 43.45], [-2.34, -3.33, 43.43], [-4.52, -5.65, 40.81], [-4.4, -2.16, 40.79], [0.82, -2.83, 40.62], [-5.35, -0.4, 40.02], [-2.59, -2.9, 39.9], [-0.73, -11.41, 38.32], [-1.7, -1.9, 38.22], [-1.68, -5.46, 37.61], [-5.1, -6.13, 37.45], [-4.97, -2.66, 37.42], [-0.95, -10.91, 34.89], [-7.03, -1.49, 34.85], [-1.76, -2.15, 34.6], [-1.74, -5.67, 33.99], [-5.19, -2.2, 33.99], [-0.84, -4.66, 32.3], [-4.24, -1.15, 32.39], [-4.21, -4.64, 31.66], [-1.44, -11.43, 31.58], [-7.41, -2.0, 31.27]], "relaxed_positions_A": [[3.46, -11.94, 7.92], [-0.5, -3.24, 7.65], [-2.52, -3.07, 9.53], [-2.52, -0.22, 9.73], [3.67, -11.93, 12.0], [-0.46, -3.21, 11.92], [-2.32, -3.01, 13.98], [-2.47, -0.21, 13.98], [-0.02, -0.01, 16.07], [-0.45, -3.21, 16.07], [-2.32, -3.01, 18.16], [-2.47, -0.21, 18.16], [-0.02, -0.01, 20.25], [-0.45, -3.21, 20.25], [-2.32, -3.01, 22.34], [-2.47, -0.21, 22.34], [3.63, -11.94, 24.34], [-0.48, -3.23, 24.42], [-2.48, -3.07, 26.59], [-2.48, -0.22, 26.63], [3.53, -11.88, 28.32], [-0.58, -3.2, 28.58], [-4.9, -5.93, 7.92], [-5.1, -9.24, 7.65], [1.52, -9.07, 9.53], [1.52, -6.22, 9.73], [-4.69, -5.92, 12.0], [-5.06, -9.21, 11.92], [1.72, -9.02, 13.98], [1.57, -6.21, 13.98], [-4.62, -6.01, 16.07], [-5.05, -9.21, 16.07], [1.72, -9.02, 18.16], [1.57, -6.21, 18.16], [-4.62, -6.01, 20.25], [-5.05, -9.21, 20.25], [1.72, -9.02, 22.34], [1.57, -6.21, 22.34], [-4.67, -5.96, 24.38], [-5.06, -9.21, 24.4], [1.59, -9.06, 26.64], [1.46, -6.2, 26.76], [-4.88, -5.93, 28.29], [-5.06, -9.21, 28.53], [-0.86, -11.94, 7.92], [-4.82, -3.24, 7.65], [-6.84, -3.07, 9.53], [-6.84, -0.22, 9.73], [-0.65, -11.93, 12.0], [-4.78, -3.21, 11.92], [-6.64, -3.01, 13.98], [-6.79, -0.21, 13.98], [-4.34, -0.01, 16.07], [-4.77, -3.21, 16.07], [-6.64, -3.01, 18.16], [-6.79, -0.21, 18.16], [-4.34, -0.01, 20.25], [-4.77, -3.21, 20.25], [-6.64, -3.01, 22.34], [-6.79, -0.21, 22.34], [-0.61, -11.96, 24.35], [-4.82, -3.21, 24.43], [-6.86, -3.06, 26.61], [-6.85, -0.19, 26.53], [-1.03, -11.9, 28.63], [-4.88, -3.21, 28.49], [-0.58, -5.93, 7.92], [-0.78, -9.24, 7.65], [-2.8, -9.07, 9.53], [-2.8, -6.22, 9.73], [-0.37, -5.92, 12.0], [-0.74, -9.21, 11.92], [-2.6, -9.02, 13.98], [-2.75, -6.21, 13.98], [-0.3, -6.01, 16.07], [-0.73, -9.21, 16.07], [-2.6, -9.02, 18.16], [-2.75, -6.21, 18.16], [-0.3, -6.01, 20.25], [-0.73, -9.21, 20.25], [-2.6, -9.02, 22.34], [-2.75, -6.21, 22.34], [-0.38, -5.95, 24.32], [-0.73, -9.22, 24.4], [-2.76, -9.03, 26.51], [-2.84, -6.2, 26.5], [-0.34, -5.81, 29.01], [-0.77, -9.25, 28.41], [0.68, -6.91, 52.72], [-1.62, -9.45, 52.7], [-5.02, -10.25, 52.4], [-0.11, -1.72, 51.87], [0.22, -10.18, 51.88], [-7.82, -0.71, 50.2], [1.12, -9.22, 50.17], [-5.04, -6.75, 49.49], [0.21, -7.44, 49.34], [0.33, -3.96, 49.3], [-8.06, -0.29, 46.71], [-4.17, -8.81, 46.69], [1.05, -9.48, 46.53], [-5.12, -7.04, 45.92], [0.08, -3.55, 45.8], [-1.82, -0.05, 44.22], [-1.48, -8.55, 44.12], [0.98, -6.1, 43.51], [0.01, -0.78, 43.35], [-4.75, -9.3, 43.32], [1.71, -11.62, 40.7], [1.84, -8.14, 40.69], [-1.58, -8.81, 40.52], [0.89, -6.37, 39.92], [-4.99, -8.88, 39.8], [-6.89, -5.38, 38.22], [-4.11, -7.88, 38.12], [-4.09, -11.43, 37.5], [-2.62, -0.11, 37.34], [1.26, -8.63, 37.32], [1.55, -4.94, 34.66], [-0.78, -7.4, 34.73], [-4.27, -8.18, 34.51], [-4.18, -11.72, 33.9], [0.95, -8.18, 33.76], [-3.32, -10.77, 32.17], [1.8, -7.28, 32.0], [1.92, -10.69, 31.37], [0.92, -5.45, 31.23], [-1.64, -7.97, 31.44], [-5.52, -0.91, 52.72], [0.82, -3.45, 52.7], [-2.58, -4.25, 52.4], [-2.56, -7.72, 51.87], [-5.98, -4.17, 51.88], [-1.63, -6.71, 50.2], [-5.08, -3.22, 50.17], [-2.6, -0.75, 49.49], [-5.99, -1.44, 49.34], [-2.11, -9.96, 49.3], [-1.86, -6.29, 46.71], [-1.73, -2.81, 46.69], [-5.15, -3.47, 46.53], [-2.68, -1.04, 45.92], [-2.36, -9.55, 45.8], [-4.26, -6.05, 44.22], [-7.68, -2.54, 44.12], [-5.22, -0.1, 43.51], [-2.43, -6.78, 43.35], [-2.31, -3.3, 43.32], [-4.49, -5.62, 40.7], [-4.36, -2.14, 40.69], [0.86, -2.8, 40.52], [-5.31, -0.37, 39.92], [-2.55, -2.88, 39.8], [-0.69, -11.38, 38.22], [-1.67, -1.87, 38.12], [-1.65, -5.43, 37.5], [-5.06, -6.11, 37.34], [-4.93, -2.63, 37.32], [-0.94, -10.94, 34.75], [-7.0, -1.46, 34.74], [-1.75, -2.12, 34.51], [-1.73, -5.66, 33.9], [-5.17, -2.2, 33.9], [-0.9, -4.69, 32.14], [-4.22, -1.19, 32.25], [-4.25, -4.65, 31.62], [-1.42, -11.46, 31.41], [-7.38, -1.99, 31.26]], "largest_force_eV_per_A": 0.045}, "notes_on_the_results": {"warnings": ["The comparison with measurements had no search of the whole zone, and took every spin–orbit shift from r²SCAN, so it doesn't test how the edges of GeTe are found here."]}, "run_times": ["structure search with the learned potential PET-MAD and D3 (168 atoms): 264 s on 16 vCPUs (AMD EPYC).", "r²SCAN+rVV10 potentials and edges of a bulk crystal in our DFT code, 2 runs (2 to 10 atoms): 9 to 11 s each on 16 vCPUs (AMD EPYC, Intel Xeon).", "HSE06 band edges of a bulk crystal in our DFT code, 2 runs (2 to 10 atoms): 11 s each on 16 vCPUs (AMD EPYC).", "r²SCAN+rVV10 relaxation of a slab in our DFT code, 3 runs (80 to 168 atoms): 74 to 1,198 s each on 16 vCPUs (Intel Xeon).", "r²SCAN+rVV10 single point of a slab in our DFT code, 3 runs (80 to 168 atoms): 66 to 491 s each on 16 vCPUs (Intel Xeon).", "HSE06 band edges of GeTe, at listed points and over the zone, in our DFT code (2 atoms): 11 s on 16 vCPUs (AMD EPYC).", "HSE06 band edges of GeTe over the zone, without and with spin–orbit coupling, each started from r²SCAN, in our DFT code (2 atoms): 110 s on 16 vCPUs (Intel Xeon).", "HSE06 band edges of Rb₂P₃, at listed points and over the zone, in our DFT code (10 atoms): 16 s on 16 vCPUs (Intel Xeon)."]}